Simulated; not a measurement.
{"series": "Adsorption of MoO2Cl2 on bixbyite In₂O₃(111)", "what_changes": "how the surface is ended", "about": "These values are gathered from the members' own records, and the series may have further members that aren't given here. A pair of members is compared in the methods that have both. The methods disagree on it if two put it in opposite orders, each by more than any stated margin, and it's otherwise too close to tell if one is within that margin. Signs are counted likewise. A percentage is null where the mean size is within the margin. Agreement between methods doesn't show that they're right.", "quantities": [{"quantity": "adsorption energy, in eV", "methods_and_checks": ["Plane-wave PAW DFT, with one adsorbate in a periodic slab's cell. A learned potential proposed the poses, r²SCAN+rVV10 relaxed the best, and the other functionals took its lowest structure, which they relaxed again on metals and left as it was elsewhere, so another form may be lower in them. Each value is for the lowest structure found in which the adsorbate stays whole, counted from the clean slab and the free adsorbate, and is negative for binding. A member that reacted in every start, or in effect in its lowest structure, is missing. Reactions weren't searched for and no barrier was calculated, so a member with no remark on a lower product may be only metastable too. Members can also differ in their cell, as each one's coverage shows, and unlike surfaces in their slab's thickness and in how fully they're ended."], "members": [{"member": "bare bixbyite In₂O₃(111)", "note": "0.6 per nm²; Mo bonded to the surface's O at 2.00 Å; the search also met a lower product of a reaction, at -3.65 eV in r²SCAN+rVV10; its class is unchecked against measurements", "r²SCAN+rVV10": -1.99, "rev-vdW-DF2": -1.52, "RPBE-D3": -1.42, "HSE06-D3": -2.11, "ωB97M-V": -1.97}, {"member": "fluorinated bixbyite In₂O₃(111), with 3.4 bridging F per nm²", "note": "0.6 per nm²; Mo bonded to the surface's F at 1.98 Å, with 1 In–O and 2 In–F bonds of the slab opened; its class is unchecked against measurements", "r²SCAN+rVV10": -1.92, "rev-vdW-DF2": -1.35, "RPBE-D3": -0.99, "HSE06-D3": -1.89, "ωB97M-V": -1.95}, {"member": "fluorinated bixbyite In₂O₃(111), with 10.1 F per nm²", "note": "0.6 per nm²; Mo bonded to the surface's F at 2.09 Å; the search also met a lower product of a reaction, at -1.74 eV in r²SCAN+rVV10; its class is unchecked against measurements", "r²SCAN+rVV10": -1.68, "rev-vdW-DF2": -1.19, "RPBE-D3": -0.8, "HSE06-D3": -1.53, "ωB97M-V": -1.68}, {"member": "hydroxylated bixbyite In₂O₃(111), with 3.4 bridging OH per nm²", "note": "0.6 per nm²; Mo bonded to the surface's O at 1.78 Å, with 1 In–O and 1 O–H bonds of the slab opened; its class is unchecked against measurements", "r²SCAN+rVV10": -2.81, "rev-vdW-DF2": -2.1, "RPBE-D3": -1.93, "HSE06-D3": -3.02, "ωB97M-V": -2.88}], "agreement": {"margin": 0.05, "all methods": {"on_each_member's_sign": {"agree": 4, "disagree": 0}, "on_each_pair's_order": {"agree": 5, "disagree": 0, "too_close_to_tell": 1}}, "rev-vdW-DF2 against r²SCAN+rVV10": {"on_each_member's_sign": {"agree": 4, "disagree": 0}, "on_each_pair's_order": {"agree": 6, "disagree": 0}, "mean_difference": 0.56, "mean_absolute_difference_as_percent_of_the_mean_size": 26.7, "mean_absolute_difference_in_changes_between_members_as_percent_of_their_mean_size": 23.1}, "RPBE-D3 against r²SCAN+rVV10": {"on_each_member's_sign": {"agree": 4, "disagree": 0}, "on_each_pair's_order": {"agree": 6, "disagree": 0}, "mean_difference": 0.815, "mean_absolute_difference_as_percent_of_the_mean_size": 38.8, "mean_absolute_difference_in_changes_between_members_as_percent_of_their_mean_size": 31.2}, "HSE06-D3 against r²SCAN+rVV10": {"on_each_member's_sign": {"agree": 4, "disagree": 0}, "on_each_pair's_order": {"agree": 6, "disagree": 0}, "mean_difference": -0.0375, "mean_absolute_difference_as_percent_of_the_mean_size": 6.1, "mean_absolute_difference_in_changes_between_members_as_percent_of_their_mean_size": 35.5}, "ωB97M-V against r²SCAN+rVV10": {"on_each_member's_sign": {"agree": 4, "disagree": 0}, "on_each_pair's_order": {"agree": 5, "disagree": 0, "too_close_to_tell": 1}, "mean_difference": -0.02, "mean_absolute_difference_as_percent_of_the_mean_size": 1.4, "mean_absolute_difference_in_changes_between_members_as_percent_of_their_mean_size": 8.7}}}]}